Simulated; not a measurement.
{"material": "Fm-3m ScN(100) on Fm-3m CaF₂(111)", "family": "junctions of semiconductors and insulators", "design": {"substrate": "CaF2", "film": "ScN", "fit": 1}, "method": "One abrupt interface between two stoichiometric slabs in vacuum, at 0 K, with the film strained to the substrate. Indices are on the axes of each space group's standard setting. Each crystal was relaxed beforehand in r²SCAN+rVV10 in VASP. The learned potential PET-MAD ranked its faces and endings, and with D3 chose the arrangement, and but for magnetic metals and some other magnets set the film's thinning and inner displacements and each slab's far face, which DFT holds as they are. r²SCAN+rVV10 in our DFT code (PAW, 480 eV, dipole correction) relaxed up to 6 Å on each side of the interface, and the same atoms of each slab alone, for up to three pairs of endings. The values are those of the pair with the highest work of separation less the cost of its two cuts, which is the potential's less what the bare slabs gain in DFT. Band edges are those of the unstrained bulk crystals in HSE06, plus any spin–orbit shift from r²SCAN in VASP, lined up by the atoms' potentials in each slab's middle, and followed to the interface along any field there.", "check_against_measurements": {"summary": "The valence offsets were compared with published measurements on 103 pairs, whatever face was measured, and the conduction offsets on 40, many of them derived from measured gaps. They were 0.91 and 0.93 eV off (root mean square). Half of the valence offsets were within 0.38 eV, but 19 missed by over 1 eV, and the worst by 3.9 eV. Sorted afterwards, those with a face that is said to be made neutral by a partly filled plane, or with a warning of a field, did no better than predicting no change, and those with a gap of over 6 eV were about 1.2 eV off. The work and the dipole are unchecked. About a fifth of the library was added after this comparison: most of its magnets, ordered alloys and semimetals, every crystal of over 24 atoms, and those with Pr, Nd or a noble gas.", "properties": {"valence offset": {"bar": "missed, with a mean error in a change of 0.92 eV, against a bar of 0.35 and 1.76 for predicting no change", "least_change_taken_as_resolved": "0.95 eV"}, "conduction offset": {"bar": "missed, with a mean error in a change of 0.70 eV, against a bar of 0.35 and 1.42 for predicting no change", "least_change_taken_as_resolved": "0.95 eV"}}}, "known_limit": "Our DFT code often warns that a k-mesh, which is shifted off Γ, lacks the crystal's symmetry. For 107 bulk crystals with that warning, the HSE06 gaps were within 0.1 eV of VASP's. Its effect on the slabs is untested.", "warnings": ["Nothing tests how far the two crystals would react in time, or whether this interface could be grown. Other faces, endings or oxygen contents can give very different values."], "substrate": {"formula": "CaF2", "space_group": "Fm-3m", "lattice_lengths_A": [5.427, 5.427, 5.427], "face": "(111)", "cells_in_the_ending": 1, "outer_planes_before_relaxing": "F, Ca at 0.8 Å, F at 1.6 Å", "on_the_relaxed_bare_face": "each element's outermost atom lies at a depth of 0.0 Å for F and 0.8 Å for Ca", "hse06_gap_eV": 9.49, "r2scan_rvv10_gap_without_spin_orbit_coupling_eV": 7.94, "spin_orbit_coupling_included": false, "bare_ionisation_energy_eV": 9.65, "bare_electron_affinity_eV": 0.16}, "film": {"formula": "ScN", "space_group": "Fm-3m", "lattice_lengths_A": [4.503, 4.503, 4.503], "face": "(100)", "cells_in_the_ending": 1, "outer_planes_before_relaxing": "ScN, ScN at 2.3 Å", "on_the_relaxed_bare_face": "each element's outermost atom lies at a depth of 0.0 Å for N and 0.0 Å for Sc", "note": "The lattice lengths are the unstrained crystal's, and the bare levels the strained film's.", "hse06_gap_eV": 0.92, "r2scan_rvv10_gap_without_spin_orbit_coupling_eV": 0.32, "spin_orbit_coupling_included": false, "bare_ionisation_energy_eV": 4.46, "bare_electron_affinity_eV": 3.53}, "fit": "6 cells of ScN(100) on 5 of CaF₂(111), with [01-1] along [1-21], in 63.8 Å² and 210 atoms; the film is strained by +4.4% and +0.4% in the plane and −0.8% along its normal", "values": {"valence_offset_eV": 5.68, "conduction_offset_eV": -2.89, "work_of_separation_J_per_m2": 0.86, "shortest_distance_across_A": 2.23, "interface_dipole_eV": 0.49, "alignment": "straddling (type I), with the lower conduction edge in ScN and the higher valence edge in ScN"}, "standard_errors": {}, "definitions": {"valence_offset_eV": "The film's valence edge less the substrate's.", "conduction_offset_eV": "The film's conduction edge less the substrate's.", "work_of_separation_J_per_m2": "The energy to part the interface into two relaxed slabs, with the film still strained.", "shortest_distance_across_A": "The shortest distance between an atom of the substrate and one of the film.", "interface_dipole_eV": "How far joining raises the film's levels against the substrate's, from where a common vacuum level puts them."}, "search": ["the learned potential PET-MAD, with D3's dispersion, relaxed 32 placings, and has a work of separation of 1.24 J/m² for this one", "CaF₂ ends, before relaxing and in one cell of its face, in F, Ca at 0.8 Å, F at 1.6 Å", "ScN ends, before relaxing and in one cell of its face, in ScN, ScN at 2.3 Å"], "other_endings": [], "bonding": "shortest distance across 2.23 Å (Sc–F, the film's atom first); contacts within 1.17 times their covalent radii and 0.7 Å of both atoms' shortest: Sc–F 7.8 per nm² at 2.23–2.37 Å, N–Ca 3.1 per nm² at 2.89 Å, Sc–Ca 1.6 per nm² at 3.41 Å", "structure": {"cell_A": [[0.0, 6.647, 0.0], [-9.593, -3.323, 0.0], [0.0, 0.0, 53.76]], "symbols": "F Ca F F Ca F F Ca F F Ca F F Ca F F Ca F F Ca F F Ca F F Ca F F Ca F F Ca F F Ca F F Ca F F Ca F F Ca F F Ca F F Ca F F Ca F F Ca F F Ca F F Ca F F Ca F F Ca F F Ca F F Ca F F Ca F F Ca F F Ca F F Ca F F Ca F Sc N Sc N Sc N Sc N Sc N Sc N Sc N Sc N Sc N Sc N Sc N Sc N Sc N Sc N Sc N Sc N Sc N Sc N Sc N Sc N Sc N Sc N Sc N Sc N Sc N Sc N Sc N Sc N Sc N Sc N Sc N Sc N Sc N Sc N Sc N Sc N Sc N Sc N Sc N Sc N Sc N Sc N Sc N Sc N Sc N Sc N Sc N Sc N Sc N Sc N Sc N Sc N Sc N Sc N Sc N Sc N Sc N Sc N Sc N Sc N", "substrate_atoms": 90, "positions_from_the_learned_potential_A": [[-7.67, 0.0, 7.18], [-5.75, 1.11, 7.99], [-7.67, 2.22, 8.78], [-5.76, 1.11, 10.33], [-7.68, 2.21, 11.11], [-7.67, -0.0, 11.9], [-7.67, 2.22, 13.47], [-7.67, 0.0, 14.25], [-5.76, 1.11, 15.04], [-7.67, 0.0, 16.6], [-5.76, 1.11, 17.39], [-7.67, 2.22, 18.17], [-5.75, 1.12, 19.78], [-7.67, 2.21, 20.5], [-7.6, -0.02, 21.41], [-7.66, 2.26, 22.91], [-7.66, -0.03, 23.71], [-5.75, 1.16, 24.5], [-3.83, 0.0, 7.18], [-1.92, 1.11, 7.99], [-3.83, 2.22, 8.78], [-1.92, 1.11, 10.33], [-3.84, 2.21, 11.11], [-3.84, -0.0, 11.9], [-3.84, 2.22, 13.47], [-3.84, 0.0, 14.25], [-1.92, 1.11, 15.04], [-3.84, 0.0, 16.6], [-1.92, 1.11, 17.39], [-3.84, 2.22, 18.17], [-1.94, 1.1, 19.79], [-3.84, 2.22, 20.5], [-3.9, -0.01, 21.41], [-3.85, 2.27, 22.91], [-3.84, -0.03, 23.71], [-2.07, 1.18, 24.5], [-5.75, 3.33, 7.18], [-3.84, 4.43, 7.99], [-5.75, -1.11, 8.78], [-3.84, 4.43, 10.33], [-5.76, -1.11, 11.11], [-5.76, 3.32, 11.9], [-5.76, -1.11, 13.47], [-5.76, 3.32, 14.25], [-3.84, 4.43, 15.04], [-5.76, 3.32, 16.6], [-3.84, 4.43, 17.39], [-5.76, -1.11, 18.17], [-3.85, 4.44, 19.77], [-5.76, -1.11, 20.48], [-5.76, 3.36, 21.36], [-5.75, -1.21, 23.16], [-5.76, 3.25, 23.63], [-3.42, 4.53, 24.59], [-9.59, -3.32, 7.18], [-7.67, -2.22, 7.99], [-9.59, -1.11, 8.78], [-7.67, -2.22, 10.33], [-0.0, 2.21, 11.11], [-9.59, 3.32, 11.9], [-9.59, -1.11, 13.47], [0.0, 0.0, 14.25], [-7.67, -2.22, 15.04], [0.0, 0.0, 16.6], [-7.67, -2.22, 17.39], [-9.59, -1.11, 18.17], [-7.66, -2.21, 19.77], [-9.58, -1.11, 20.48], [-9.58, -3.32, 21.3], [-0.02, 2.23, 22.84], [-0.07, -0.01, 23.58], [-8.07, -2.12, 24.58], [-1.91, 3.33, 7.18], [-9.59, 1.11, 7.99], [-1.91, 5.54, 8.78], [-9.59, 1.11, 10.33], [-1.92, 5.54, 11.11], [-1.92, 3.32, 11.9], [-1.92, 5.54, 13.47], [-1.92, 3.32, 14.25], [-9.59, 1.11, 15.04], [-1.92, 3.32, 16.6], [0.0, 4.43, 17.39], [-1.92, 5.54, 18.17], [-9.57, 1.1, 19.79], [-1.93, 5.54, 20.48], [-1.92, 3.32, 21.3], [-1.89, 5.55, 22.84], [-1.84, 3.32, 23.58], [-9.43, 1.18, 24.5], [-0.95, -0.32, 46.55], [-8.95, 1.34, 46.58], [-8.94, 1.34, 44.41], [-0.95, -0.33, 44.42], [-0.95, -0.32, 42.2], [-8.95, 1.34, 42.2], [-8.95, 1.34, 39.97], [-0.95, -0.32, 39.97], [-0.95, -0.32, 37.74], [-8.95, 1.34, 37.74], [-8.95, 1.34, 35.5], [-0.95, -0.32, 35.5], [-0.95, -0.32, 33.27], [-8.95, 1.34, 33.27], [-8.96, 1.33, 31.07], [-0.95, -0.32, 31.08], [-0.95, -0.32, 28.84], [-8.96, 1.33, 28.86], [-8.99, 1.34, 26.68], [-0.9, 6.33, 26.7], [-0.95, 3.0, 46.55], [-8.95, -1.99, 46.58], [-8.94, -1.99, 44.41], [-0.95, 3.0, 44.42], [-0.95, 3.0, 42.2], [-8.95, -1.99, 42.2], [-8.95, -1.99, 39.97], [-0.95, 3.0, 39.97], [-0.95, 3.0, 37.74], [-8.95, -1.99, 37.74], [-8.95, -1.99, 35.5], [-0.95, 3.0, 35.5], [-0.95, 3.0, 33.27], [-8.95, -1.99, 33.27], [-8.94, -1.99, 31.06], [-0.95, 3.0, 31.08], [-0.95, 3.0, 28.84], [-8.94, -1.98, 28.85], [-8.88, -2.01, 26.69], [-1.01, 3.01, 26.7], [-4.15, -0.32, 46.55], [-2.55, 4.66, 46.58], [-2.55, 4.66, 44.41], [-4.15, -0.33, 44.42], [-4.15, -0.32, 42.2], [-2.55, 4.66, 42.2], [-2.55, 4.66, 39.97], [-4.15, -0.32, 39.97], [-4.15, -0.32, 37.74], [-2.55, 4.66, 37.74], [-2.55, 4.66, 35.5], [-4.15, -0.32, 35.5], [-4.15, -0.32, 33.27], [-2.55, 4.66, 33.27], [-2.55, 4.66, 31.07], [-4.15, -0.32, 31.09], [-4.13, -0.3, 28.86], [-2.56, 4.66, 28.85], [-2.61, 4.65, 26.68], [-4.14, -0.3, 26.7], [-4.15, 3.0, 46.55], [-2.55, 1.34, 46.58], [-2.55, 1.34, 44.41], [-4.15, 3.0, 44.42], [-4.15, 3.0, 42.2], [-2.55, 1.34, 42.2], [-2.55, 1.34, 39.97], [-4.15, 3.0, 39.97], [-4.15, 3.0, 37.74], [-2.55, 1.34, 37.74], [-2.55, 1.34, 35.5], [-4.15, 3.0, 35.5], [-4.15, 3.0, 33.27], [-2.55, 1.34, 33.27], [-2.54, 1.33, 31.07], [-4.15, 3.0, 31.09], [-4.14, 2.97, 28.87], [-2.54, 1.33, 28.86], [-2.51, 1.34, 26.68], [-4.2, 2.98, 26.75], [-7.35, -0.32, 46.55], [-5.75, -1.99, 46.58], [-5.75, -1.99, 44.41], [-7.35, -0.33, 44.42], [-7.35, -0.32, 42.2], [-5.75, -1.99, 42.2], [-5.75, -1.99, 39.97], [-7.35, -0.32, 39.97], [-7.35, -0.32, 37.74], [-5.75, -1.99, 37.74], [-5.75, -1.99, 35.5], [-7.35, -0.32, 35.5], [-7.35, -0.32, 33.27], [-5.75, -1.99, 33.27], [-5.75, -1.98, 31.08], [-7.35, -0.33, 31.09], [-7.36, -0.3, 28.86], [-5.75, -1.98, 28.87], [-5.75, 4.65, 26.81], [-7.36, -0.31, 26.7], [-7.35, 3.0, 46.55], [-5.75, 1.34, 46.58], [-5.75, 1.34, 44.41], [-7.35, 3.0, 44.42], [-7.35, 3.0, 42.2], [-5.75, 1.34, 42.2], [-5.75, 1.34, 39.97], [-7.35, 3.0, 39.97], [-7.35, 3.0, 37.74], [-5.75, 1.34, 37.74], [-5.75, 1.34, 35.5], [-7.35, 3.0, 35.5], [-7.35, 3.0, 33.27], [-5.75, 1.34, 33.27], [-5.75, 1.33, 31.07], [-7.35, 3.0, 31.09], [-7.36, 2.97, 28.87], [-5.75, 1.33, 28.89], [-5.75, 1.35, 26.7], [-7.3, 2.98, 26.75]], "relaxed_positions_A": [[-7.67, 0.0, 7.18], [-5.75, 1.11, 7.99], [-7.67, 2.22, 8.78], [-5.76, 1.11, 10.33], [-7.68, 2.21, 11.11], [-7.67, -0.0, 11.9], [-7.67, 2.22, 13.47], [-7.67, 0.0, 14.25], [-5.76, 1.11, 15.04], [-7.67, 0.0, 16.6], [-5.76, 1.11, 17.39], [-7.67, 2.22, 18.17], [-5.76, 1.11, 19.74], [-7.67, 2.21, 20.53], [-7.63, -0.02, 21.36], [-7.65, 2.25, 22.86], [-7.64, -0.04, 23.75], [-5.75, 1.15, 24.43], [-3.83, 0.0, 7.18], [-1.92, 1.11, 7.99], [-3.83, 2.22, 8.78], [-1.92, 1.11, 10.33], [-3.84, 2.21, 11.11], [-3.84, -0.0, 11.9], [-3.84, 2.22, 13.47], [-3.84, 0.0, 14.25], [-1.92, 1.11, 15.04], [-3.84, 0.0, 16.6], [-1.92, 1.11, 17.39], [-3.84, 2.22, 18.17], [-1.93, 1.1, 19.74], [-3.84, 2.21, 20.53], [-3.88, -0.02, 21.36], [-3.86, 2.26, 22.86], [-3.87, -0.04, 23.75], [-2.07, 1.17, 24.42], [-5.75, 3.33, 7.18], [-3.84, 4.43, 7.99], [-5.75, -1.11, 8.78], [-3.84, 4.43, 10.33], [-5.76, -1.11, 11.11], [-5.76, 3.32, 11.9], [-5.76, -1.11, 13.47], [-5.76, 3.32, 14.25], [-3.84, 4.43, 15.04], [-5.76, 3.32, 16.6], [-3.84, 4.43, 17.39], [-5.76, -1.11, 18.17], [-3.84, 4.44, 19.74], [-5.76, -1.11, 20.52], [-5.76, 3.35, 21.31], [-5.75, -1.19, 23.03], [-5.76, 3.26, 23.64], [-3.52, 4.49, 24.47], [-9.59, -3.32, 7.18], [-7.67, -2.22, 7.99], [-9.59, -1.11, 8.78], [-7.67, -2.22, 10.33], [-0.0, 2.21, 11.11], [-9.59, 3.32, 11.9], [-9.59, -1.11, 13.47], [0.0, 0.0, 14.25], [-7.67, -2.22, 15.04], [0.0, 0.0, 16.6], [-7.67, -2.22, 17.39], [-9.59, -1.11, 18.17], [-7.67, -2.21, 19.73], [-9.58, -1.11, 20.51], [-9.59, -3.32, 21.28], [-0.03, 2.22, 22.82], [-0.09, -0.01, 23.63], [-7.98, -2.16, 24.46], [-1.91, 3.33, 7.18], [-9.59, 1.11, 7.99], [-1.91, 5.54, 8.78], [-9.59, 1.11, 10.33], [-1.92, 5.54, 11.11], [-1.92, 3.32, 11.9], [-1.92, 5.54, 13.47], [-1.92, 3.32, 14.25], [-9.59, 1.11, 15.04], [-1.92, 3.32, 16.6], [0.0, 4.43, 17.39], [-1.92, 5.54, 18.17], [-9.58, 1.1, 19.74], [-1.93, 5.54, 20.51], [-1.92, 3.32, 21.28], [-1.89, 5.55, 22.82], [-1.83, 3.31, 23.63], [-9.44, 1.17, 24.42], [-0.95, -0.32, 46.52], [-8.95, 1.34, 46.55], [-8.95, 1.34, 44.37], [-0.96, -0.32, 44.39], [-0.95, -0.32, 42.17], [-8.95, 1.34, 42.17], [-8.95, 1.34, 39.94], [-0.95, -0.32, 39.94], [-0.95, -0.32, 37.71], [-8.95, 1.34, 37.71], [-8.95, 1.34, 35.47], [-0.95, -0.32, 35.47], [-0.95, -0.32, 33.24], [-8.95, 1.34, 33.24], [-8.96, 1.34, 31.03], [-0.95, -0.32, 31.03], [-0.95, -0.32, 28.79], [-8.96, 1.34, 28.81], [-8.99, 1.35, 26.62], [-0.89, 6.34, 26.61], [-0.95, 3.0, 46.52], [-8.95, -1.98, 46.55], [-8.95, -1.98, 44.37], [-0.96, 3.0, 44.39], [-0.95, 3.01, 42.17], [-8.95, -1.98, 42.17], [-8.95, -1.98, 39.94], [-0.95, 3.01, 39.94], [-0.95, 3.01, 37.71], [-8.95, -1.98, 37.71], [-8.95, -1.98, 35.47], [-0.95, 3.01, 35.47], [-0.95, 3.01, 33.24], [-8.95, -1.98, 33.24], [-8.95, -1.98, 31.03], [-0.96, 3.01, 31.03], [-0.96, 3.01, 28.79], [-8.94, -1.98, 28.8], [-8.88, -2.0, 26.64], [-1.02, 3.02, 26.61], [-4.15, -0.32, 46.52], [-2.55, 4.66, 46.55], [-2.55, 4.67, 44.37], [-4.15, -0.32, 44.39], [-4.15, -0.32, 42.17], [-2.55, 4.67, 42.17], [-2.55, 4.67, 39.94], [-4.15, -0.32, 39.94], [-4.15, -0.32, 37.71], [-2.55, 4.67, 37.71], [-2.55, 4.67, 35.47], [-4.15, -0.32, 35.47], [-4.15, -0.32, 33.24], [-2.55, 4.67, 33.24], [-2.55, 4.67, 31.03], [-4.15, -0.32, 31.03], [-4.14, -0.29, 28.81], [-2.56, 4.67, 28.8], [-2.62, 4.65, 26.64], [-4.13, -0.3, 26.61], [-4.15, 3.0, 46.52], [-2.55, 1.34, 46.55], [-2.55, 1.34, 44.37], [-4.15, 3.0, 44.39], [-4.15, 3.01, 42.17], [-2.55, 1.34, 42.17], [-2.55, 1.34, 39.94], [-4.15, 3.01, 39.94], [-4.15, 3.01, 37.71], [-2.55, 1.34, 37.71], [-2.55, 1.34, 35.47], [-4.15, 3.01, 35.47], [-4.15, 3.01, 33.24], [-2.55, 1.34, 33.24], [-2.54, 1.34, 31.03], [-4.15, 3.01, 31.04], [-4.15, 2.98, 28.82], [-2.54, 1.34, 28.81], [-2.51, 1.35, 26.62], [-4.2, 2.99, 26.68], [-7.35, -0.32, 46.52], [-5.75, -1.98, 46.55], [-5.75, -1.98, 44.37], [-7.35, -0.32, 44.39], [-7.35, -0.32, 42.17], [-5.75, -1.98, 42.17], [-5.75, -1.98, 39.94], [-7.35, -0.32, 39.94], [-7.35, -0.32, 37.71], [-5.75, -1.98, 37.71], [-5.75, -1.98, 35.47], [-7.35, -0.32, 35.47], [-7.35, -0.32, 33.24], [-5.75, -1.98, 33.24], [-5.75, -1.98, 31.04], [-7.35, -0.32, 31.03], [-7.36, -0.29, 28.81], [-5.75, -1.97, 28.81], [-5.75, 4.66, 26.75], [-7.37, -0.3, 26.61], [-7.35, 3.0, 46.52], [-5.75, 1.34, 46.55], [-5.75, 1.34, 44.37], [-7.35, 3.0, 44.39], [-7.35, 3.01, 42.17], [-5.75, 1.34, 42.17], [-5.75, 1.34, 39.94], [-7.35, 3.01, 39.94], [-7.35, 3.01, 37.71], [-5.75, 1.34, 37.71], [-5.75, 1.34, 35.47], [-7.35, 3.01, 35.47], [-7.35, 3.01, 33.24], [-5.75, 1.34, 33.24], [-5.75, 1.34, 31.03], [-7.35, 3.01, 31.04], [-7.36, 2.98, 28.82], [-5.75, 1.33, 28.83], [-5.75, 1.36, 26.64], [-7.3, 2.99, 26.68]], "largest_force_eV_per_A": 0.052}, "run_times": ["structure search with the learned potential PET-MAD and D3 (210 atoms): 349 s on 16 vCPUs (Intel Xeon).", "r²SCAN+rVV10 potentials and edges of a bulk crystal in our DFT code, 2 runs (2 to 3 atoms): 3 to 9 s each on 16 vCPUs (AMD EPYC, Intel Xeon).", "HSE06 band edges of a bulk crystal in our DFT code, 2 runs (2 to 3 atoms): 4 to 5 s each on 16 vCPUs (AMD EPYC, Intel Xeon).", "r²SCAN+rVV10 relaxation of a slab in our DFT code, 3 runs (90 to 210 atoms): 49 to 949 s each on 16 vCPUs (AMD EPYC).", "r²SCAN+rVV10 single point of a slab in our DFT code, 3 runs (90 to 210 atoms): 29 to 283 s each on 16 vCPUs (AMD EPYC, Intel Xeon)."]}